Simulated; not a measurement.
{"material": "I4/mmm MoSi₂(001) on Pnma YScO₃(001)", "family": "metals on semiconductors and insulators", "design": {"substrate": "YScO3", "film": "MoSi2", "fit": 1}, "method": "One abrupt interface between two stoichiometric slabs in vacuum, at 0 K, with the film strained to the substrate. Indices are on the axes of each space group's standard setting. Each crystal was relaxed beforehand in r²SCAN+rVV10 in VASP. The learned potential PET-MAD ranked its faces and endings, and with D3 chose the arrangement, and but for magnetic metals and some other magnets set the film's thinning and inner displacements and each slab's far face, which DFT holds as they are. r²SCAN+rVV10 in our DFT code (PAW, 480 eV, dipole correction) relaxed up to 6 Å on each side of the interface, and the same atoms of each slab alone, for up to three pairs of endings. The values are those of the pair with the highest work of separation less the cost of its two cuts, which is the potential's less what the bare slabs gain in DFT. Band edges are those of the unstrained bulk crystals in HSE06, plus any spin–orbit shift from r²SCAN in VASP, lined up by the atoms' potentials in each slab's middle, and followed to the interface along any field there.", "check_against_measurements": {"summary": "The barriers were compared with published measurements on 249 pairs, whatever face was measured and with a pair's two barriers related by its measured gap, and were 0.45 eV off for electrons and 0.53 for holes (root mean square), with the largest misses on wide gaps. Their differences between two substrates under one metal beat predicting none, though for electrons only narrowly without the gaps of over 5 eV, but those between two metals on one substrate didn't: they were 0.44 eV off against 0.38, though 70% of those measured at 0.2 eV or more had the right sign. The works were compared with those of 62 pairs, mostly from liquid drops on ceramics or glass and then raised by 28% (the median by which the solid metals' calculated surface energies exceed their liquids' measured surface tensions), and were 0.76 J/m² too high on average, most of all on nitrides, SiC and diamond, and their differences were worse than predicting none (1.04 against 0.54 J/m²). The dipole is unchecked. Where two metals' barriers were calculated to differ by 0.65 eV or more, the measured difference was typically a third of that, so a ranking of metals is the calculation's, and may not hold in real contacts. The 25 electron barriers that were calculated at 0.6 eV or less, with 1.5 eV or more for holes, were 0.5 eV too low on average. About a fifth of the library was added after this comparison: most of its magnets, ordered alloys and semimetals, every crystal of over 24 atoms, and those with Pr, Nd or a noble gas. Eleven electron barriers with those metals, seven of them Cr's, were then 0.77 eV off, or 0.43 without Cr on BN, which was 2.2 eV too low. Three more were stopped unfinished.", "properties": {"electron barrier": {"bar": "missed, with an error in a change of substrate of 0.63 eV, against a bar of 0.40 and 1.31 for predicting no change", "least_change_taken_as_resolved": "0.65 eV"}, "hole barrier": {"bar": "missed, with an error in a change of substrate of 0.80 eV, against a bar of 0.40 and 1.71 for predicting no change", "least_change_taken_as_resolved": "0.8 eV"}}, "failed": {"a barrier's change between two metals on one substrate": "an error of 0.44 eV, against a bar of 0.40 and 0.38 for predicting no change", "work of separation": "an error in a change of 1.04 J/m², against a bar of 0.45 and 0.54 for predicting no change"}}, "known_limit": "Against measurements of liquid metals on crystals with a gap, this method's works of separation did worse than predicting no change. They are those of ideal, clean faces, and can be many times the measured ones, above all on diamond, SiC and nitrides.", "warnings": ["Nothing tests how far the two crystals would react in time, or whether this interface could be grown. Other faces, endings or oxygen contents can give very different values."], "caution": "Some of these results are doubtful; see the notes after them.", "substrate": {"formula": "YScO3", "space_group": "Pnma", "lattice_lengths_A": [5.715, 7.888, 5.417], "face": "(001)", "cells_in_the_ending": 1, "outer_planes_before_relaxing": "O₂, O at 0.3 Å, Y₂Sc₂ at 1.0 Å, O at 1.7 Å", "on_the_relaxed_bare_face": "each element's outermost atom lies at a depth of 0.0 Å for O, 0.7 Å for Y and 0.8 Å for Sc", "hse06_gap_eV": 6.3, "r2scan_rvv10_gap_without_spin_orbit_coupling_eV": 5.03, "spin_orbit_coupling_included": true, "bare_ionisation_energy_eV": 6.72, "bare_electron_affinity_eV": 0.42}, "film": {"formula": "MoSi2", "space_group": "I4/mmm", "lattice_lengths_A": [3.198, 3.198, 7.817], "face": "(001)", "cells_in_the_ending": 1, "outer_planes_before_relaxing": "Si, Mo at 1.3 Å, Si at 2.6 Å", "on_the_relaxed_bare_face": "each element's outermost atom lies at a depth of 0.0 Å for Si and 1.2 Å for Mo", "note": "The lattice lengths are the unstrained crystal's, and the bare levels the strained film's.", "bare_work_function_eV": 4.62}, "fit": "9 cells of MoSi₂(001) on 2 of YScO₃(001), with [1-30] along [110], in 90.2 Å² and 221 atoms; the film is strained by +1.8% and −3.8% in the plane and +0.8% along its normal", "values": {"electron_barrier_eV": 2.41, "hole_barrier_eV": 3.89, "work_of_separation_J_per_m2": 2.36, "shortest_distance_across_A": 1.69, "interface_dipole_eV": 1.78}, "standard_errors": {}, "definitions": {"electron_barrier_eV": "The substrate's conduction edge less the Fermi level.", "hole_barrier_eV": "The Fermi level less the substrate's valence edge.", "work_of_separation_J_per_m2": "The energy to part the interface into two relaxed slabs, with the film still strained.", "shortest_distance_across_A": "The shortest distance between an atom of the substrate and one of the film.", "interface_dipole_eV": "How far joining raises the film's levels against the substrate's, from where a common vacuum level puts them."}, "search": ["the learned potential PET-MAD, with D3's dispersion, relaxed 32 placings, and has a work of separation of 2.34 J/m² for this one", "YScO₃ ends, before relaxing and in one cell of its face, in O₂, O at 0.3 Å, Y₂Sc₂ at 1.0 Å, O at 1.7 Å", "MoSi₂ ends, before relaxing and in one cell of its face, in Si, Mo at 1.3 Å, Si at 2.6 Å"], "other_endings": [], "bonding": "shortest distance across 1.69 Å (Si–O, the film's atom first); contacts within 1.17 times their covalent radii and 0.7 Å of both atoms' shortest: Si–O 6.7 per nm² at 1.69–1.72 Å, Si–Sc 4.4 per nm² at 2.85–3.16 Å, Si–Y 4.4 per nm² at 2.89–3.49 Å, Mo–Y 2.2 per nm² at 3.66–3.89 Å", "structure": {"cell_A": [[5.715, 7.888, 0.0], [-5.715, 7.888, 0.0], [0.0, 0.0, 43.2]], "symbols": "O O O Y Sc Sc Y O O O O O O Y Sc Sc Y O O O O O O Y Sc Sc Y O O O O O O Y Sc Sc Y O O O O O O Y Sc Sc Y O O O O O O Y Sc Sc Y O O O O O O Y Sc Sc Y O O O O O O Y Sc Sc Y O O O O O O Y Sc Sc Y O O O O O O Y Sc Sc Y O O O O O O Y Sc Sc Y O O O O O O Y Sc Sc Y O O O O O O Y Sc Sc Y O O O O O O Y Sc Sc Y O O O Si Mo Si Si Mo Si Si Mo Si Si Mo Si Si Mo Si Si Mo Si Si Mo Si Si Mo Si Si Mo Si Si Mo Si Si Mo Si Si Mo Si Si Mo Si Si Mo Si Si Mo Si Si Mo Si Si Mo Si Si Mo Si Si Mo Si Si Mo Si Si Mo Si Si Mo Si Si Mo Si Si Mo Si Si Mo Si Si Mo Si Si Mo Si", "substrate_atoms": 140, "positions_from_the_learned_potential_A": [[2.09, 3.76, 6.7], [-3.62, 8.07, 6.7], [0.33, 5.92, 6.97], [-2.64, 9.86, 7.44], [-5.49, 7.85, 7.49], [0.22, 3.98, 7.48], [2.61, 5.92, 7.47], [-0.37, 9.86, 7.73], [-1.65, 12.37, 8.55], [4.07, 7.34, 8.56], [1.08, 4.36, 9.24], [1.09, 7.46, 9.24], [-3.18, 9.86, 9.51], [-0.36, 13.8, 10.02], [-2.81, 7.87, 10.19], [-2.81, 11.85, 10.19], [0.38, 1.97, 10.3], [3.2, 5.92, 10.89], [-1.1, 11.26, 11.23], [-1.1, 8.46, 11.23], [1.76, 3.41, 11.86], [-3.96, 8.42, 11.86], [0.33, 5.92, 12.18], [-2.49, 9.86, 12.78], [0.0, 0.0, 12.89], [0.0, 3.94, 12.89], [2.49, 5.92, 12.99], [-0.33, 9.86, 13.59], [-1.76, 12.36, 13.91], [3.96, 7.36, 13.91], [1.1, 4.48, 14.57], [1.1, 7.36, 14.57], [-3.18, 9.86, 14.89], [-0.36, 13.8, 15.49], [-2.86, 7.89, 15.59], [-2.86, 11.83, 15.59], [0.36, 1.97, 15.7], [3.18, 5.92, 16.3], [-1.1, 11.3, 16.62], [-1.1, 8.42, 16.62], [1.76, 3.41, 17.28], [-3.96, 8.42, 17.28], [0.33, 5.92, 17.6], [-2.49, 9.86, 18.2], [0.0, 0.0, 18.3], [0.0, 3.94, 18.3], [2.49, 5.92, 18.41], [-0.33, 9.86, 19.0], [-1.76, 12.36, 19.33], [3.96, 7.36, 19.33], [1.1, 4.52, 19.98], [1.1, 7.42, 20.02], [-3.16, 9.85, 20.29], [-0.37, 13.76, 20.86], [-2.9, 7.9, 20.99], [-2.87, 11.8, 21.01], [0.31, 1.99, 21.11], [3.21, 5.94, 21.69], [-1.12, 11.25, 22.1], [-1.06, 8.23, 22.05], [1.61, 3.32, 22.53], [-4.2, 8.49, 22.43], [0.55, 5.94, 22.94], [-3.01, 9.75, 23.83], [-5.63, 7.84, 23.78], [0.16, 4.11, 23.66], [2.85, 6.17, 23.83], [-0.81, 9.54, 24.51], [-2.41, 11.94, 24.52], [3.82, 8.05, 24.61], [2.09, 11.65, 6.7], [2.09, 8.07, 6.7], [0.33, 13.8, 6.97], [3.08, 9.86, 7.44], [0.22, 7.85, 7.49], [0.22, 11.87, 7.48], [-3.11, 5.92, 7.47], [-0.37, 1.97, 7.73], [-1.65, 4.49, 8.55], [-1.65, 7.34, 8.56], [1.08, 12.25, 9.24], [-4.63, 7.46, 9.24], [2.53, 9.86, 9.51], [-0.36, 5.91, 10.02], [2.9, 7.87, 10.19], [-2.81, 3.96, 10.19], [0.38, 9.86, 10.3], [-2.52, 5.92, 10.89], [-1.1, 3.38, 11.23], [4.61, 8.46, 11.23], [1.76, 11.3, 11.86], [1.76, 8.42, 11.86], [0.33, 13.8, 12.18], [3.22, 9.86, 12.78], [-0.0, 7.89, 12.89], [0.0, 11.83, 12.89], [-3.22, 5.92, 12.99], [-0.33, 1.97, 13.59], [-1.76, 4.48, 13.91], [-1.76, 7.36, 13.91], [1.1, 12.36, 14.57], [-4.61, 7.36, 14.57], [2.53, 9.86, 14.89], [-0.36, 5.92, 15.49], [2.86, 7.89, 15.59], [2.86, 11.83, 15.59], [0.36, 9.86, 15.7], [-2.53, 5.92, 16.3], [-1.1, 3.41, 16.62], [4.61, 8.42, 16.62], [1.76, 11.3, 17.28], [1.76, 8.42, 17.28], [0.33, 13.8, 17.6], [3.22, 9.86, 18.2], [-0.0, 7.89, 18.3], [0.0, 11.83, 18.3], [-3.22, 5.92, 18.41], [-0.33, 1.97, 19.0], [-1.76, 4.48, 19.33], [-1.76, 7.36, 19.33], [1.09, 12.31, 20.01], [-4.59, 7.28, 19.94], [2.54, 9.87, 20.37], [-0.38, 5.98, 20.85], [2.88, 7.91, 21.0], [2.84, 11.83, 20.97], [0.3, 9.85, 21.1], [-2.58, 5.89, 21.73], [-1.14, 3.43, 22.18], [4.55, 8.48, 22.17], [1.65, 11.38, 22.74], [1.72, 8.5, 22.79], [0.12, 13.76, 23.06], [3.24, 10.01, 23.64], [0.09, 7.82, 23.68], [-0.26, 11.68, 23.91], [-3.41, 5.53, 23.71], [0.31, 2.06, 24.51], [-1.66, 4.47, 24.57], [-3.52, 7.56, 24.59], [1.71, 10.95, 36.5], [-0.51, 11.39, 35.24], [1.71, 10.95, 33.99], [-1.79, 2.63, 32.68], [1.7, 10.95, 31.4], [-0.51, 11.39, 30.1], [1.71, 10.95, 28.77], [-0.49, 11.42, 27.56], [1.66, 11.0, 26.14], [-1.47, 4.82, 36.5], [-3.69, 5.26, 35.24], [-1.47, 4.82, 33.99], [0.75, 4.38, 32.68], [-1.47, 4.82, 31.4], [-3.7, 5.25, 30.1], [-1.46, 4.82, 28.79], [-3.69, 5.27, 27.53], [-1.52, 4.74, 26.25], [1.07, 6.57, 36.5], [-1.15, 7.01, 35.24], [1.07, 6.57, 33.99], [3.29, 6.13, 32.68], [1.07, 6.57, 31.4], [-1.15, 7.01, 30.09], [1.06, 6.56, 28.75], [-1.15, 7.02, 27.48], [1.05, 6.56, 26.12], [3.61, 8.33, 36.5], [1.39, 8.76, 35.24], [3.61, 8.33, 33.99], [-5.6, 7.89, 32.68], [3.61, 8.32, 31.4], [1.38, 8.76, 30.09], [3.6, 8.31, 28.83], [1.39, 8.76, 27.51], [3.67, 8.24, 26.31], [0.44, 2.19, 36.5], [-1.78, 2.63, 35.24], [0.44, 2.19, 33.99], [-3.06, 9.64, 32.68], [0.43, 2.19, 31.4], [-1.79, 2.63, 30.1], [0.44, 2.2, 28.8], [-1.81, 2.59, 27.54], [0.36, 2.13, 26.23], [-2.74, 11.83, 36.5], [0.76, 4.38, 35.24], [-2.74, 11.83, 33.99], [-0.52, 11.39, 32.68], [-2.74, 11.83, 31.4], [0.75, 4.39, 30.09], [-2.75, 11.83, 28.8], [0.75, 4.37, 27.46], [-2.64, 11.87, 26.24], [-0.2, 13.58, 36.5], [3.3, 6.13, 35.24], [-0.2, 13.58, 33.99], [-3.69, 5.26, 32.68], [-0.2, 13.58, 31.4], [3.29, 6.13, 30.1], [-0.2, 13.59, 28.8], [3.28, 6.12, 27.55], [-0.19, 13.58, 26.19], [-3.37, 7.45, 36.5], [-5.59, 7.89, 35.24], [-3.37, 7.45, 33.99], [-1.15, 7.01, 32.68], [-3.38, 7.45, 31.4], [-5.6, 7.88, 30.11], [-3.36, 7.46, 28.81], [-5.59, 7.87, 27.56], [-3.39, 7.48, 26.28], [-0.83, 9.2, 36.5], [-3.05, 9.64, 35.24], [-0.83, 9.2, 33.99], [1.39, 8.76, 32.68], [-0.84, 9.2, 31.4], [-3.06, 9.64, 30.1], [-0.83, 9.2, 28.79], [-3.06, 9.67, 27.49], [-0.81, 9.31, 26.24]], "relaxed_positions_A": [[2.09, 3.76, 6.7], [-3.62, 8.07, 6.7], [0.33, 5.92, 6.97], [-2.64, 9.86, 7.44], [-5.49, 7.85, 7.49], [0.22, 3.98, 7.48], [2.61, 5.92, 7.47], [-0.37, 9.86, 7.73], [-1.65, 12.37, 8.55], [4.07, 7.34, 8.56], [1.08, 4.36, 9.24], [1.09, 7.46, 9.24], [-3.18, 9.86, 9.51], [-0.36, 13.8, 10.02], [-2.81, 7.87, 10.19], [-2.81, 11.85, 10.19], [0.38, 1.97, 10.3], [3.2, 5.92, 10.89], [-1.1, 11.26, 11.23], [-1.1, 8.46, 11.23], [1.76, 3.41, 11.86], [-3.96, 8.42, 11.86], [0.33, 5.92, 12.18], [-2.49, 9.86, 12.78], [0.0, 0.0, 12.89], [0.0, 3.94, 12.89], [2.49, 5.92, 12.99], [-0.33, 9.86, 13.59], [-1.76, 12.36, 13.91], [3.96, 7.36, 13.91], [1.1, 4.48, 14.57], [1.1, 7.36, 14.57], [-3.18, 9.86, 14.89], [-0.36, 13.8, 15.49], [-2.86, 7.89, 15.59], [-2.86, 11.83, 15.59], [0.36, 1.97, 15.7], [3.18, 5.92, 16.3], [-1.1, 11.3, 16.62], [-1.1, 8.42, 16.62], [1.76, 3.41, 17.28], [-3.96, 8.42, 17.28], [0.33, 5.92, 17.6], [-2.49, 9.86, 18.2], [0.0, 0.0, 18.3], [0.0, 3.94, 18.3], [2.49, 5.92, 18.41], [-0.33, 9.86, 19.0], [-1.76, 12.36, 19.33], [3.96, 7.36, 19.33], [1.11, 4.52, 19.96], [1.12, 7.39, 19.99], [-3.16, 9.86, 20.27], [-0.36, 13.78, 20.89], [-2.88, 7.91, 20.99], [-2.86, 11.81, 21.03], [0.31, 1.97, 21.13], [3.2, 5.93, 21.72], [-1.13, 11.27, 22.12], [-1.06, 8.22, 22.03], [1.6, 3.31, 22.51], [-4.19, 8.47, 22.42], [0.5, 5.92, 22.94], [-3.01, 9.74, 23.83], [-5.65, 7.82, 23.8], [0.14, 4.08, 23.65], [2.8, 6.15, 23.89], [-0.83, 9.52, 24.51], [-2.42, 11.9, 24.52], [3.79, 8.06, 24.61], [2.09, 11.65, 6.7], [2.09, 8.07, 6.7], [0.33, 13.8, 6.97], [3.08, 9.86, 7.44], [0.22, 7.85, 7.49], [0.22, 11.87, 7.48], [-3.11, 5.92, 7.47], [-0.37, 1.97, 7.73], [-1.65, 4.49, 8.55], [-1.65, 7.34, 8.56], [1.08, 12.25, 9.24], [-4.63, 7.46, 9.24], [2.53, 9.86, 9.51], [-0.36, 5.91, 10.02], [2.9, 7.87, 10.19], [-2.81, 3.96, 10.19], [0.38, 9.86, 10.3], [-2.52, 5.92, 10.89], [-1.1, 3.38, 11.23], [4.61, 8.46, 11.23], [1.76, 11.3, 11.86], [1.76, 8.42, 11.86], [0.33, 13.8, 12.18], [3.22, 9.86, 12.78], [0.0, 7.89, 12.89], [0.0, 11.83, 12.89], [-3.22, 5.92, 12.99], [-0.33, 1.97, 13.59], [-1.76, 4.48, 13.91], [-1.76, 7.36, 13.91], [1.1, 12.36, 14.57], [-4.61, 7.36, 14.57], [2.53, 9.86, 14.89], [-0.36, 5.92, 15.49], [2.86, 7.89, 15.59], [2.86, 11.83, 15.59], [0.36, 9.86, 15.7], [-2.53, 5.92, 16.3], [-1.1, 3.41, 16.62], [4.61, 8.42, 16.62], [1.76, 11.3, 17.28], [1.76, 8.42, 17.28], [0.33, 13.8, 17.6], [3.22, 9.86, 18.2], [0.0, 7.89, 18.3], [0.0, 11.83, 18.3], [-3.22, 5.92, 18.41], [-0.33, 1.97, 19.0], [-1.76, 4.48, 19.33], [-1.76, 7.36, 19.33], [1.1, 12.33, 19.98], [-4.59, 7.28, 19.92], [2.54, 9.86, 20.34], [-0.37, 5.97, 20.86], [2.87, 7.91, 21.03], [2.84, 11.81, 20.96], [0.31, 9.88, 21.15], [-2.56, 5.88, 21.69], [-1.15, 3.41, 22.17], [4.57, 8.43, 22.15], [1.66, 11.39, 22.68], [1.7, 8.53, 22.76], [0.2, 13.76, 23.03], [3.19, 10.04, 23.67], [0.07, 7.81, 23.68], [-0.27, 11.74, 23.98], [-3.37, 5.55, 23.67], [0.32, 2.06, 24.52], [-1.68, 4.41, 24.57], [-3.56, 7.57, 24.6], [1.69, 10.97, 36.56], [-0.53, 11.41, 35.29], [1.69, 10.97, 34.04], [-1.81, 2.64, 32.73], [1.69, 10.97, 31.45], [-0.53, 11.41, 30.14], [1.7, 10.96, 28.78], [-0.51, 11.42, 27.58], [1.6, 11.05, 26.1], [-1.48, 4.83, 36.56], [-3.71, 5.27, 35.29], [-1.48, 4.83, 34.04], [0.73, 4.39, 32.73], [-1.49, 4.83, 31.45], [-3.71, 5.26, 30.12], [-1.48, 4.83, 28.8], [-3.69, 5.28, 27.54], [-1.51, 4.73, 26.24], [1.06, 6.58, 36.56], [-1.17, 7.02, 35.29], [1.06, 6.58, 34.04], [3.27, 6.14, 32.73], [1.05, 6.58, 31.45], [-1.16, 7.02, 30.12], [1.03, 6.59, 28.75], [-1.18, 7.04, 27.45], [0.97, 6.59, 26.09], [3.6, 8.34, 36.56], [1.37, 8.78, 35.29], [3.6, 8.34, 34.04], [-5.62, 7.9, 32.73], [3.59, 8.34, 31.45], [1.37, 8.78, 30.12], [3.58, 8.31, 28.85], [1.38, 8.77, 27.53], [3.68, 8.21, 26.31], [0.42, 2.2, 36.56], [-1.8, 2.64, 35.29], [0.42, 2.2, 34.04], [-3.08, 9.65, 32.73], [0.42, 2.2, 31.45], [-1.81, 2.64, 30.13], [0.42, 2.22, 28.82], [-1.82, 2.59, 27.56], [0.39, 2.15, 26.23], [-2.75, 11.84, 36.56], [0.74, 4.39, 35.29], [-2.75, 11.84, 34.04], [-0.54, 11.4, 32.73], [-2.76, 11.84, 31.45], [0.73, 4.4, 30.12], [-2.76, 11.83, 28.83], [0.73, 4.4, 27.44], [-2.6, 11.87, 26.23], [-0.21, 13.6, 36.56], [3.28, 6.15, 35.29], [-0.21, 13.6, 34.04], [-3.71, 5.27, 32.73], [-0.22, 13.6, 31.45], [3.27, 6.14, 30.14], [-0.22, 13.6, 28.8], [3.24, 6.12, 27.58], [-0.29, 13.62, 26.15], [-3.39, 7.46, 36.56], [-5.61, 7.9, 35.29], [-3.39, 7.46, 34.04], [-1.17, 7.02, 32.73], [-3.39, 7.46, 31.45], [-5.61, 7.9, 30.14], [-3.38, 7.48, 28.83], [-5.61, 7.89, 27.59], [-3.46, 7.51, 26.29], [-0.85, 9.21, 36.56], [-3.07, 9.65, 35.29], [-0.85, 9.21, 34.04], [1.37, 8.77, 32.73], [-0.85, 9.21, 31.45], [-3.07, 9.65, 30.13], [-0.86, 9.22, 28.81], [-3.08, 9.69, 27.49], [-0.87, 9.34, 26.23]], "largest_force_eV_per_A": 0.042}, "notes_on_the_results": {"warnings": ["The joined cell has rearranged, moving an atom of O in YScO₃ by 1.8 Å, and another search could end elsewhere."]}, "run_times": ["structure search with the learned potential PET-MAD and D3 (221 atoms): 431 s on 16 vCPUs (AMD EPYC).", "r²SCAN+rVV10 potentials and edges of a bulk crystal in our DFT code (20 atoms): 13 s on 16 vCPUs (AMD EPYC).", "HSE06 band edges of a bulk crystal in our DFT code (20 atoms): 14 s on 60 vCPUs (AMD EPYC).", "r²SCAN+rVV10 relaxation of a slab in our DFT code, 3 runs (81 to 221 atoms): 55 to 858 s each on 16 vCPUs (AMD EPYC, Intel Xeon).", "r²SCAN+rVV10 single point of a slab in our DFT code (221 atoms): 237 s on 60 vCPUs (Intel Xeon).", "r²SCAN+rVV10 single point of a slab in our DFT code, 2 runs (81 to 140 atoms): 83 to 216 s each on 16 vCPUs (AMD EPYC)."]}